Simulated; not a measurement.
{"formula": "Nb2CoSi2", "space_group": "Immm", "property": "Bader charges", "method": {"name": "r²SCAN, with Bader's analysis of the density", "program": "our DFT code", "known_error": "In our tests on over 100 crystals, our DFT code's and VASP's mean charges of an element differed by 0.01 e in the median, and by about 0.3 e at most, in perchlorates, where our DFT code's match a calculation with all the electrons."}, "notes": ["A Bader charge is not an oxidation state: in a salt it's usually smaller, and in an alloy it also counts how the atoms share the space.", "Our own script averages the atoms' charges, and gives any maximum of the density on a bond between two like atoms of a non-metal or metalloid to those atoms.", "Electrons between the atoms, as in an electride, count as an atom's unless the density has a maximum there."], "caution": "The crystal's structure or ground state is in some doubt; see the notes after the results.", "values": {"mean_charges_e": {"Nb": 1.06, "Co": -0.88, "Si": -0.62}, "mean_basin_volumes_Å3": {"Nb": 14.2, "Co": 13.5, "Si": 14.1}}, "structure": {"cell": {"a": 3.596, "b": 5.021, "c": 7.777}, "sites": [["Nb", "4i", 0, 0, 0.2983], ["Co", "2b", 0, 0.5, 0.5], ["Si", "4g", 0, 0.2631, 0]], "relaxed_in": "r²SCAN", "starting_structure": "a guess, made by putting other elements into another crystal's structure, and relaxing or resizing it with learned potentials"}, "ground_state": {"method": "r²SCAN", "program": "our DFT code", "energy_above_hull_meV_per_atom": 0, "magnetic_order": "ferromagnetic", "kind_of_order_is_decided_in_this_method": false}, "notes_on_the_results": {"notes": ["The remaining notes are on the crystal's structure and ground state.", "The magnetic order is undecided, since the lowest states are too close to rank with confidence. DFT often gives a metal weak moments that the real one lacks, so this one's may not be real."]}, "run_times": {"this_property": ["Our DFT code, r²SCAN single point with Bader charges (5 atoms, 1,920 k-points, spin-polarised): 40 s on 16 vCPUs (AMD EPYC)."]}}